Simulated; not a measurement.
{"formula": "LaNiB4", "space_group": "I4/mmm", "property": "orbital make-up of the electronic states", "method": {"name": "r²SCAN, with Löwdin's projections of the states", "program": "our DFT code", "known_error": "In our tests on 61 crystals, our DFT code and VASP agreed within 0.05 eV on a centre and 1 point on a share nine times in ten, but another choice of orbitals often changes a share by 10 to 60% of itself, and typically moves a centre by 0.1 eV, or by 0.3 for an early metal's d and 0.7 for a metal's p."}, "notes": ["Our DFT code projects the states on free atoms' orbitals, made orthogonal by Löwdin's method, and our own script averages over energy, so counts and shares are approximate.", "A shell's centre is the mean energy of the middle 80% of its filled states, over all its element's atoms, and its marks are the means around their 10% and 90% points. Its count includes its share of the bonds, so a formally empty shell has one too.", "Energies are from the Fermi level, and states are counted down to −12 eV, or −17 for La 5d and B 2p. A shell may have gaps between its marks, so its centre is a mean and needn't be a level. Weight in a distant band can pull a mark far out, and the centre too.", "Densities of states are of both spins, and are converged to about 5%, except beside narrow peaks and in dips. Those at the Fermi level are averaged over about 0.1 eV, so beside a steep edge they take in its tail.", "The rest of the states lies in shells that aren't named, such as most elements' outer s, or in no orbital, as between the atoms. Most metals' empty p shells aren't projected on, so their neighbours' counts and shares take in part of that weight.", "The d shell of La is wide enough to take in part of the neighbours' states, so its weight in the filled states and at the Fermi level can be too high.", "The f shell of La is empty in the free atom, so its count is mixed in from other states, and its weight in the filled states and at the Fermi level depends much on the projection."], "structure": {"cell": {"a": 7.763, "c": 8.707}, "sites": [["La", "4d", 0, 0.5, 0.25], ["La", "4e", 0, 0, 0.2937], ["Ni", "8i", 0.2264, 0, 0], ["B", "16l", 0.2223, 0.3864, 0], ["B", "16m", 0.2356, 0.2356, 0.1503]], "relaxed_in": "r²SCAN", "starting_structure": "a guess, made by putting other elements into another crystal's structure, and relaxing or resizing it with learned potentials"}, "values": {"filled_shells": {"La 5d": {"electrons_per_atom": 2.0, "centre_eV": -3.9, "lower_mark_eV": -9.4, "upper_mark_eV": -0.7}, "La 4f": {"electrons_per_atom": 0.2, "centre_eV": -2.52, "lower_mark_eV": -6.2, "upper_mark_eV": -0.6}, "Ni 3d": {"electrons_per_atom": 8.6, "centre_eV": -2.55, "lower_mark_eV": -4.0, "upper_mark_eV": -1.3}, "B 2p": {"electrons_per_atom": 2.5, "centre_eV": -4.54, "lower_mark_eV": -10.5, "upper_mark_eV": -1.4}}, "states_at_the_fermi_level_per_eV_per_atom": 0.39, "mean_states_per_eV_per_atom_in_ranges_from_the_fermi_level": {"−1.5 to 0 eV": 0.31, "−0.3 to 0 eV": 0.23, "0 to 0.3 eV": 0.4, "0 to 1.5 eV": 0.26}, "shares_at_the_fermi_level_percent": {"Ni 3d": 36, "B 2p": 32, "La 5d": 23, "La 4f": 4, "the rest": 6}, "states_at_the_fermi_level_per_eV_per_atom_of_its_element": {"La 5d": 0.54, "La 4f": 0.086, "Ni 3d": 0.83, "B 2p": 0.19}}, "ground_state": {"method": "r²SCAN", "program": "our DFT code", "energy_above_hull_meV_per_atom": 28, "magnetic_order": "none"}, "notes_on_the_results": {"notes": ["Within 1.5 eV of the Fermi level the density of states, per eV and atom and averaged over about 0.1 eV, is highest (0.52) at −1.30 eV. Within 1.5 eV of the Fermi level it is lowest (0.10) at −0.40 eV."]}, "run_times": {"this_property": ["Our DFT code, r²SCAN single point with density of states (24 atoms, 7×7×7 k-mesh, 12×12×12 k-mesh for the density of states): 37 s on 16 vCPUs (AMD EPYC)."]}}